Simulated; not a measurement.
{"material": "Immm Na₂PtO₂(001) on I-42d CuInTe₂(110)", "family": "junctions of semiconductors and insulators", "design": {"substrate": "CuInTe2", "film": "Na2PtO2", "fit": 1}, "method": "One abrupt interface between two stoichiometric slabs in vacuum, at 0 K, with the film strained to the substrate. Indices are on the axes of each space group's standard setting. Each crystal was relaxed beforehand in r²SCAN+rVV10 in VASP. The learned potential PET-MAD ranked its faces and endings, and with D3 chose the arrangement, and but for magnetic metals and some other magnets set the film's thinning and inner displacements and each slab's far face, which DFT holds as they are. r²SCAN+rVV10 in our DFT code (PAW, 480 eV, dipole correction) relaxed up to 6 Å on each side of the interface, and the same atoms of each slab alone, for up to three pairs of endings. The values are those of the pair with the highest work of separation less the cost of its two cuts, which is the potential's less what the bare slabs gain in DFT. Band edges are those of the unstrained bulk crystals in HSE06, plus any spin–orbit shift from r²SCAN in VASP, lined up by the atoms' potentials in each slab's middle, and followed to the interface along any field there.", "check_against_measurements": {"summary": "The valence offsets were compared with published measurements on 103 pairs, whatever face was measured, and the conduction offsets on 40, many of them derived from measured gaps. They were 0.91 and 0.93 eV off (root mean square). Half of the valence offsets were within 0.38 eV, but 19 missed by over 1 eV, and the worst by 3.9 eV. Sorted afterwards, those with a face that is said to be made neutral by a partly filled plane, or with a warning of a field, did no better than predicting no change, and those with a gap of over 6 eV were about 1.2 eV off. The work and the dipole are unchecked. About a fifth of the library was added after this comparison: most of its magnets, ordered alloys and semimetals, every crystal of over 24 atoms, and those with Pr, Nd or a noble gas.", "properties": {"valence offset": {"bar": "missed, with a mean error in a change of 0.92 eV, against a bar of 0.35 and 1.76 for predicting no change", "least_change_taken_as_resolved": "0.95 eV"}, "conduction offset": {"bar": "missed, with a mean error in a change of 0.70 eV, against a bar of 0.35 and 1.42 for predicting no change", "least_change_taken_as_resolved": "0.95 eV"}}}, "known_limit": "Our DFT code often warns that a k-mesh, which is shifted off Γ, lacks the crystal's symmetry. For 107 bulk crystals with that warning, the HSE06 gaps were within 0.1 eV of VASP's. Its effect on the slabs is untested.", "warnings": ["Nothing tests how far the two crystals would react in time, or whether this interface could be grown. Other faces, endings or oxygen contents can give very different values."], "substrate": {"formula": "CuInTe2", "space_group": "I-42d", "lattice_lengths_A": [6.209, 6.209, 12.407], "face": "(110)", "cells_in_the_ending": 1, "outer_planes_before_relaxing": "CuInTe, Te at 0.3 Å, CuInTe at 2.3 Å, Te at 2.5 Å", "on_the_relaxed_bare_face": "each element's outermost atom lies at a depth of 0.0 Å for Te, 0.9 Å for Cu and 0.9 Å for In", "hse06_gap_eV": 0.83, "r2scan_rvv10_gap_without_spin_orbit_coupling_eV": 0.46, "spin_orbit_coupling_included": true, "bare_ionisation_energy_eV": 5.0, "bare_electron_affinity_eV": 4.17}, "film": {"formula": "Na2PtO2", "space_group": "Immm", "lattice_lengths_A": [3.136, 4.539, 9.351], "face": "(001)", "cells_in_the_ending": 1, "outer_planes_before_relaxing": "Na, O at 0.3 Å, Pt at 1.6 Å, O at 3.0 Å", "on_the_relaxed_bare_face": "each element's outermost atom lies at a depth of 0.0 Å for Na, 0.2 Å for O and 1.5 Å for Pt", "note": "The lattice lengths are the unstrained crystal's, and the bare levels the strained film's.", "hse06_gap_eV": 3.19, "r2scan_rvv10_gap_without_spin_orbit_coupling_eV": 1.97, "spin_orbit_coupling_included": true, "bare_ionisation_energy_eV": 3.47, "bare_electron_affinity_eV": 0.29}, "fit": "4 cells of Na₂PtO₂(001) on 1 of CuInTe₂(110), with [2-10] along [1-11], in 54.5 Å² and 124 atoms; the film is strained by −1.1% and −3.3% in the plane and +1.7% along its normal", "values": {"valence_offset_eV": -0.44, "conduction_offset_eV": 1.92, "work_of_separation_J_per_m2": 0.52, "shortest_distance_across_A": 2.22, "interface_dipole_eV": -1.97, "alignment": "straddling (type I), with the lower conduction edge in CuInTe₂ and the higher valence edge in CuInTe₂"}, "standard_errors": {}, "definitions": {"valence_offset_eV": "The film's valence edge less the substrate's.", "conduction_offset_eV": "The film's conduction edge less the substrate's.", "work_of_separation_J_per_m2": "The energy to part the interface into two relaxed slabs, with the film still strained.", "shortest_distance_across_A": "The shortest distance between an atom of the substrate and one of the film.", "interface_dipole_eV": "How far joining raises the film's levels against the substrate's, from where a common vacuum level puts them."}, "search": ["the learned potential PET-MAD, with D3's dispersion, relaxed 32 placings, and has a work of separation of 0.59 J/m² for this one", "CuInTe₂ ends, before relaxing and in one cell of its face, in CuInTe, Te at 0.3 Å, CuInTe at 2.3 Å, Te at 2.5 Å", "Na₂PtO₂ ends, before relaxing and in one cell of its face, in Na, O at 0.3 Å, Pt at 1.6 Å, O at 3.0 Å"], "other_endings": [], "bonding": "shortest distance across 2.22 Å (O–In, the film's atom first); contacts within 1.17 times their covalent radii and 0.7 Å of both atoms' shortest: O–In 1.8 per nm² at 2.22 Å, Na–Te 7.3 per nm² at 2.99–3.04 Å", "structure": {"cell_A": [[7.6, 0.0, 0.0], [-2.527, 7.167, 0.0], [0.0, 0.0, 56.0]], "symbols": "Te Cu In Te Te Cu In Te Te Cu In Te Te Cu In Te Te Cu In Te Te Cu In Te Te Cu In Te Te Cu In Te Te Cu In Te Te Cu In Te Te Cu In Te Na O Pt O Na Na O Pt O Na Na O Pt O Na Na O Pt O Na Na O Pt O Na Na O Pt O Na Na O Pt O Na Na O Pt O Na Na O Pt O Na Na O Pt O Na Na O Pt O Na Na O Pt O Na Na O Pt O Na Na O Pt O Na Na O Pt O Na Na O Pt O Na", "substrate_atoms": 44, "positions_from_the_learned_potential_A": [[-0.02, 2.8, 7.08], [2.16, 3.86, 7.89], [7.07, 0.18, 7.9], [2.29, 6.18, 6.97], [3.76, 2.51, 9.3], [1.48, 7.07, 9.23], [-1.27, 3.65, 9.43], [-1.06, 6.42, 9.6], [2.63, 6.36, 11.45], [-2.52, 7.16, 11.58], [2.54, 3.55, 11.6], [-0.08, 2.56, 11.75], [-1.35, 6.15, 13.64], [6.34, 3.58, 13.79], [3.8, 0.0, 13.79], [3.89, 2.81, 13.94], [0.09, 2.81, 15.84], [2.54, 3.58, 15.99], [7.6, 0.0, 15.99], [2.45, 6.15, 16.14], [3.72, 2.56, 18.03], [3.8, 0.0, 18.19], [6.34, 3.58, 18.19], [-1.17, 6.39, 18.34], [2.63, 6.39, 20.23], [7.6, 0.0, 20.38], [2.54, 3.58, 20.38], [-0.08, 2.56, 20.53], [-1.35, 6.15, 22.43], [6.34, 3.58, 22.58], [3.8, 0.0, 22.58], [3.89, 2.81, 22.73], [0.13, 2.8, 24.57], [2.58, 3.56, 24.84], [0.0, 0.01, 24.76], [2.48, 6.15, 24.89], [3.65, 2.62, 26.99], [3.85, 0.08, 26.88], [6.26, 3.59, 26.8], [-1.08, 6.36, 27.03], [2.5, 6.5, 29.02], [7.35, 0.07, 28.62], [2.34, 3.79, 29.38], [-0.14, 2.54, 29.11], [6.15, 1.1, 49.03], [4.89, 4.67, 48.82], [3.62, 5.56, 47.51], [4.88, 4.66, 46.16], [3.61, 2.87, 45.77], [3.62, 5.55, 44.4], [7.41, 0.18, 44.04], [-1.45, 6.45, 42.7], [7.41, 0.18, 41.36], [3.61, 5.56, 41.02], [6.14, 1.08, 39.62], [4.88, 4.66, 39.28], [3.61, 5.56, 37.94], [2.35, 6.46, 36.62], [3.6, 2.89, 36.23], [3.61, 5.56, 34.89], [7.4, 0.2, 34.57], [3.62, 2.87, 33.11], [2.4, 3.76, 31.68], [3.48, 5.75, 31.73], [-1.45, 6.47, 49.03], [-0.17, 2.88, 48.82], [6.15, 3.77, 47.51], [-0.19, 2.87, 46.16], [6.14, 1.08, 45.77], [6.15, 3.76, 44.4], [-0.19, 5.56, 44.04], [1.08, 4.66, 42.7], [-0.19, 5.56, 41.36], [6.14, 3.76, 41.02], [-1.45, 6.45, 39.62], [-0.19, 2.87, 39.28], [6.15, 3.77, 37.94], [4.88, 4.66, 36.62], [6.13, 1.1, 36.26], [6.15, 3.77, 34.84], [-0.1, 5.5, 34.48], [6.14, 1.1, 33.21], [4.91, 1.97, 31.88], [5.99, 3.91, 31.36], [3.61, 2.89, 49.03], [2.36, 6.46, 48.82], [3.61, 0.18, 47.51], [2.35, 6.45, 46.16], [1.08, 4.66, 45.77], [3.61, 0.18, 44.4], [4.88, 1.97, 44.04], [6.14, 1.08, 42.7], [4.88, 1.97, 41.36], [3.61, 0.18, 41.02], [3.61, 2.87, 39.62], [2.35, 6.45, 39.28], [3.61, 0.18, 37.94], [2.35, 1.08, 36.62], [1.11, 4.65, 36.23], [3.61, 0.18, 34.84], [4.82, 2.02, 34.5], [1.08, 4.68, 33.07], [-0.23, 5.61, 31.87], [3.41, 0.33, 31.32], [1.08, 4.68, 49.03], [2.36, 1.09, 48.82], [1.08, 1.98, 47.51], [2.35, 1.07, 46.16], [-1.46, 6.45, 45.77], [1.08, 1.97, 44.4], [2.35, 3.76, 44.04], [3.61, 2.87, 42.7], [2.35, 3.76, 41.36], [1.08, 1.97, 41.02], [1.08, 4.66, 39.62], [2.34, 1.08, 39.28], [1.08, 1.97, 37.94], [-0.18, 2.88, 36.62], [-1.44, 6.45, 36.25], [1.08, 1.98, 34.92], [2.33, 3.78, 34.43], [-1.44, 6.46, 33.23], [7.44, 0.19, 31.96], [0.93, 2.06, 31.85]], "relaxed_positions_A": [[-0.02, 2.8, 7.08], [2.16, 3.86, 7.89], [7.07, 0.18, 7.9], [2.29, 6.18, 6.97], [3.76, 2.51, 9.3], [1.48, 7.07, 9.23], [-1.27, 3.65, 9.43], [-1.06, 6.42, 9.6], [2.63, 6.36, 11.45], [-2.52, 7.16, 11.58], [2.54, 3.55, 11.6], [-0.08, 2.56, 11.75], [-1.35, 6.15, 13.64], [6.34, 3.58, 13.79], [3.8, 0.0, 13.79], [3.89, 2.81, 13.94], [0.09, 2.81, 15.84], [2.54, 3.58, 15.99], [7.6, 0.0, 15.99], [2.45, 6.15, 16.14], [3.72, 2.56, 18.03], [3.8, 0.0, 18.19], [6.34, 3.58, 18.19], [-1.17, 6.39, 18.34], [2.63, 6.39, 20.23], [7.6, 0.0, 20.38], [2.54, 3.58, 20.38], [-0.08, 2.56, 20.53], [-1.35, 6.15, 22.43], [6.34, 3.58, 22.58], [3.8, 0.0, 22.58], [3.89, 2.81, 22.73], [0.11, 2.78, 24.57], [2.56, 3.57, 24.83], [0.01, -0.02, 24.77], [2.46, 6.16, 24.9], [3.62, 2.64, 27.0], [3.84, 0.1, 26.87], [6.25, 3.56, 26.82], [-1.08, 6.34, 27.04], [2.49, 6.51, 29.01], [7.34, 0.06, 28.59], [2.32, 3.8, 29.4], [-0.15, 2.52, 29.12], [6.15, 1.11, 49.02], [4.9, 4.68, 48.81], [3.62, 5.57, 47.49], [4.89, 4.67, 46.15], [3.61, 2.88, 45.75], [3.62, 5.57, 44.39], [7.41, 0.19, 44.02], [-1.45, 6.46, 42.68], [7.41, 0.19, 41.35], [3.62, 5.57, 41.0], [6.15, 1.09, 39.61], [4.88, 4.67, 39.26], [3.62, 5.57, 37.93], [2.35, 6.47, 36.6], [3.59, 2.9, 36.23], [3.62, 5.57, 34.88], [7.41, 0.21, 34.56], [3.62, 2.88, 33.08], [2.4, 3.75, 31.62], [3.49, 5.74, 31.77], [-1.44, 6.48, 49.02], [-0.17, 2.89, 48.81], [6.16, 3.78, 47.49], [-0.18, 2.88, 46.15], [6.14, 1.09, 45.75], [6.15, 3.77, 44.39], [-0.18, 5.57, 44.02], [1.09, 4.67, 42.68], [-0.18, 5.57, 41.35], [6.15, 3.78, 41.0], [-1.45, 6.46, 39.61], [-0.18, 2.88, 39.26], [6.15, 3.78, 37.93], [4.89, 4.67, 36.6], [6.12, 1.11, 36.25], [6.15, 3.78, 34.83], [-0.1, 5.51, 34.46], [6.14, 1.11, 33.2], [4.91, 1.98, 31.84], [5.99, 3.91, 31.37], [3.62, 2.9, 49.02], [2.37, 6.47, 48.81], [3.62, 0.19, 47.49], [2.36, 6.46, 46.15], [1.08, 4.67, 45.75], [3.62, 0.19, 44.39], [4.88, 1.98, 44.02], [6.15, 1.09, 42.68], [4.88, 1.98, 41.35], [3.61, 0.19, 41.0], [3.62, 2.88, 39.61], [2.35, 6.46, 39.26], [3.61, 0.19, 37.93], [2.35, 1.09, 36.6], [1.11, 4.66, 36.23], [3.62, 0.19, 34.83], [4.81, 2.04, 34.48], [1.07, 4.69, 33.05], [-0.24, 5.62, 31.83], [3.44, 0.31, 31.36], [1.09, 4.69, 49.02], [2.36, 1.1, 48.81], [1.09, 1.99, 47.49], [2.35, 1.08, 46.15], [-1.45, 6.47, 45.75], [1.08, 1.98, 44.39], [2.35, 3.77, 44.02], [3.62, 2.88, 42.68], [2.35, 3.77, 41.35], [1.08, 1.98, 41.0], [1.08, 4.67, 39.61], [2.35, 1.09, 39.26], [1.08, 1.98, 37.93], [-0.18, 2.89, 36.6], [-1.43, 6.45, 36.24], [1.09, 1.99, 34.91], [2.33, 3.79, 34.4], [-1.44, 6.47, 33.21], [7.43, 0.2, 31.94], [0.95, 2.05, 31.91]], "largest_force_eV_per_A": 0.058}, "run_times": ["structure search with the learned potential PET-MAD and D3 (124 atoms): 220 s on 16 vCPUs (Intel Xeon).", "r²SCAN+rVV10 potentials and edges of a bulk crystal in our DFT code, 2 runs (5 to 8 atoms): 5 to 7 s each on 16 vCPUs (AMD EPYC).", "HSE06 band edges of a bulk crystal in our DFT code, 2 runs (5 to 8 atoms): 7 to 14 s each on 16 vCPUs (AMD EPYC).", "r²SCAN+rVV10 relaxation of a slab in our DFT code, 3 runs (44 to 124 atoms): 61 to 1,061 s each on 16 vCPUs (AMD EPYC, Intel Xeon).", "r²SCAN+rVV10 single point of a slab in our DFT code, 3 runs (44 to 124 atoms): 69 to 605 s each on 16 vCPUs (AMD EPYC, Intel Xeon)."]}